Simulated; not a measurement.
{"formula": "ScHf5Co6", "space_group": "Immm", "property": "orbital make-up of the electronic states", "method": {"name": "r²SCAN, with Löwdin's projections of the states", "program": "our DFT code", "known_error": "In our tests on 61 crystals, our DFT code and VASP agreed within 0.05 eV on a centre and 1 point on a share nine times in ten, but another choice of orbitals often changes a share by 10 to 60% of itself, and typically moves a centre by 0.1 eV, or by 0.3 for an early metal's d and 0.7 for a metal's p."}, "notes": ["Our DFT code projects the states on free atoms' orbitals, made orthogonal by Löwdin's method, and our own script averages over energy, so counts and shares are approximate.", "A shell's centre is the mean energy of the middle 80% of its filled states, over all its element's atoms, and its marks are the means around their 10% and 90% points. Its count includes its share of the bonds, so a formally empty shell has one too.", "Energies are from the Fermi level, and states are counted down to −12 eV, or −17 for Sc 3d and Hf 5d. A shell may have gaps between its marks, so its centre is a mean and needn't be a level. Weight in a distant band can pull a mark far out, and the centre too.", "Densities of states are of both spins, and are converged to about 5%, except beside narrow peaks and in dips. Those at the Fermi level are averaged over about 0.1 eV, so beside a steep edge they take in its tail.", "The rest of the states lies in shells that aren't named, such as most elements' outer s, or in no orbital, as between the atoms. Most metals' empty p shells aren't projected on, so their neighbours' counts and shares take in part of that weight.", "The d shell of Sc is wide enough to take in part of the neighbours' states, so its weight in the filled states and at the Fermi level can be too high.", "These states are calculated without spin–orbit coupling, which would split Hf 5d.", "The remaining notes are on the crystal's structure and ground state.", "r²SCAN can give a metal moments that are too large, or that the real one lacks, and can choose the wrong order."], "structure": {"cell": {"a": 4.475, "b": 6.327, "c": 13.427}, "sites": [["Sc", "2a", 0, 0, 0], ["Hf", "2d", 0.5, 0, 0.5], ["Hf", "4i", 0, 0, 0.333], ["Hf", "4j", 0.5, 0, 0.1647], ["Co", "4h", 0, 0.2443, 0.5], ["Co", "8l", 0, 0.253, 0.1688]], "relaxed_in": "r²SCAN", "starting_structure": "a guess, made by putting other elements into another crystal's structure, and relaxing or resizing it with learned potentials"}, "values": {"filled_shells": {"Sc 3d": {"electrons_per_atom": 1.9, "centre_eV": -2.13, "lower_mark_eV": -4.1, "upper_mark_eV": -0.7}, "Hf 5d": {"electrons_per_atom": 3.2, "centre_eV": -2.56, "lower_mark_eV": -4.4, "upper_mark_eV": -0.8}, "Co 3d": {"electrons_per_atom": 7.8, "centre_eV": -2.37, "lower_mark_eV": -3.7, "upper_mark_eV": -1.3}}, "states_at_the_fermi_level_per_eV_per_atom": 0.36, "mean_states_per_eV_per_atom_in_ranges_from_the_fermi_level": {"−1.5 to 0 eV": 0.84, "−0.3 to 0 eV": 0.39, "0 to 0.3 eV": 0.37, "0 to 1.5 eV": 0.78}, "shares_at_the_fermi_level_percent": {"Hf 5d": 46, "Co 3d": 20, "Sc 3d": 8, "the rest": 26}, "states_at_the_fermi_level_per_eV_per_atom_of_its_element": {"Sc 3d": 0.32, "Hf 5d": 0.4, "Co 3d": 0.14}}, "ground_state": {"method": "r²SCAN", "program": "our DFT code", "energy_above_hull_meV_per_atom": 0, "magnetic_order": "ferromagnetic"}, "notes_on_the_results": {"notes": ["Within 1.5 eV of the Fermi level the density of states, per eV and atom and averaged over about 0.1 eV, is highest (2.09) at −1.40 eV. Within 1.5 eV of the Fermi level it is lowest (0.36) at the Fermi level."]}, "run_times": {"this_property": ["Our DFT code, r²SCAN single point with density of states (12 atoms, 9×9×9 k-mesh, 16×16×16 k-mesh for the density of states, spin-polarised): 2.9 min on 16 vCPUs (AMD EPYC)."]}}